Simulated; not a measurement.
{"material": "I4₁md TaP(101) on C2/c LuNbO₄(110)", "family": "metals on semiconductors and insulators", "design": {"substrate": "LuNbO4", "film": "TaP", "fit": 1}, "method": "One abrupt interface between two stoichiometric slabs in vacuum, at 0 K, with the film strained to the substrate. Indices are on the axes of each space group's standard setting. Each crystal was relaxed beforehand in r²SCAN+rVV10 in VASP. The learned potential PET-MAD ranked its faces and endings, and with D3 chose the arrangement, and but for magnetic metals and some other magnets set the film's thinning and inner displacements and each slab's far face, which DFT holds as they are. r²SCAN+rVV10 in our DFT code (PAW, 480 eV, dipole correction) relaxed up to 6 Å on each side of the interface, and the same atoms of each slab alone, for up to three pairs of endings. The values are those of the pair with the highest work of separation less the cost of its two cuts, which is the potential's less what the bare slabs gain in DFT. Band edges are those of the unstrained bulk crystals in HSE06, plus any spin–orbit shift from r²SCAN in VASP, lined up by the atoms' potentials in each slab's middle, and followed to the interface along any field there.", "check_against_measurements": {"summary": "The barriers were compared with published measurements on 249 pairs, whatever face was measured and with a pair's two barriers related by its measured gap, and were 0.45 eV off for electrons and 0.53 for holes (root mean square), with the largest misses on wide gaps. Their differences between two substrates under one metal beat predicting none, though for electrons only narrowly without the gaps of over 5 eV, but those between two metals on one substrate didn't: they were 0.44 eV off against 0.38, though 70% of those measured at 0.2 eV or more had the right sign. The works were compared with those of 62 pairs, mostly from liquid drops on ceramics or glass and then raised by 28% (the median by which the solid metals' calculated surface energies exceed their liquids' measured surface tensions), and were 0.76 J/m² too high on average, most of all on nitrides, SiC and diamond, and their differences were worse than predicting none (1.04 against 0.54 J/m²). The dipole is unchecked. Where two metals' barriers were calculated to differ by 0.65 eV or more, the measured difference was typically a third of that, so a ranking of metals is the calculation's, and may not hold in real contacts. The 25 electron barriers that were calculated at 0.6 eV or less, with 1.5 eV or more for holes, were 0.5 eV too low on average. About a fifth of the library was added after this comparison: most of its magnets, ordered alloys and semimetals, every crystal of over 24 atoms, and those with Pr, Nd or a noble gas. Eleven electron barriers with those metals, seven of them Cr's, were then 0.77 eV off, or 0.43 without Cr on BN, which was 2.2 eV too low. Three more were stopped unfinished.", "properties": {"electron barrier": {"bar": "missed, with an error in a change of substrate of 0.63 eV, against a bar of 0.40 and 1.31 for predicting no change", "least_change_taken_as_resolved": "0.65 eV"}, "hole barrier": {"bar": "missed, with an error in a change of substrate of 0.80 eV, against a bar of 0.40 and 1.71 for predicting no change", "least_change_taken_as_resolved": "0.8 eV"}}, "failed": {"a barrier's change between two metals on one substrate": "an error of 0.44 eV, against a bar of 0.40 and 0.38 for predicting no change", "work of separation": "an error in a change of 1.04 J/m², against a bar of 0.45 and 0.54 for predicting no change"}}, "known_limit": "Against measurements of liquid metals on crystals with a gap, this method's works of separation did worse than predicting no change. They are those of ideal, clean faces, and can be many times the measured ones, above all on diamond, SiC and nitrides. Where our DFT code holds a lanthanide's 4f shell in the core, it uses pslibrary's PAW files with an added f projector. That projector was set by agreement with VASP, so a repeat in VASP isn't wholly independent.", "warnings": ["The 4f electrons of Lu are held in the core, as for a trivalent atom, by pslibrary's PAW files with an added f projector that was set by agreement with VASP.", "Nothing tests how far the two crystals would react in time, or whether this interface could be grown. Other faces, endings or oxygen contents can give very different values."], "caution": "Some of these results are doubtful; see the notes after them.", "substrate": {"formula": "LuNbO4", "space_group": "C2/c", "lattice_lengths_A": [6.954, 10.71, 5.019], "face": "(110)", "cells_in_the_ending": 1, "outer_planes_before_relaxing": "LuO, O₂ at 0.6 Å, Nb at 1.3 Å, O at 1.6 Å", "on_the_relaxed_bare_face": "each element's outermost atom lies at a depth of 0.0 Å for O, 0.5 Å for Lu and 1.3 Å for Nb", "hse06_gap_eV": 5.2, "r2scan_rvv10_gap_without_spin_orbit_coupling_eV": 4.1, "spin_orbit_coupling_included": true, "bare_ionisation_energy_eV": 6.51, "bare_electron_affinity_eV": 1.31}, "film": {"formula": "TaP", "space_group": "I4_1md", "lattice_lengths_A": [3.318, 3.318, 11.35], "face": "(101)", "cells_in_the_ending": 1, "outer_planes_before_relaxing": "P, Ta at 0.5 Å, Ta at 1.3 Å, P at 2.4 Å", "on_the_relaxed_bare_face": "each element's outermost atom lies at a depth of 0.0 Å for P and 0.6 Å for Ta", "note": "The lattice lengths are the unstrained crystal's, and the bare levels the strained film's.", "bare_work_function_eV": 4.79}, "fit": "3 cells of TaP(101) on 2 of LuNbO₄(110), with [11-1] along [1-10], in 59.6 Å² and 144 atoms; the film is strained by +4.0% and −2.5% in the plane and −0.1% along its normal", "values": {"electron_barrier_eV": 1.49, "hole_barrier_eV": 3.71, "work_of_separation_J_per_m2": 1.22, "shortest_distance_across_A": 2.04, "interface_dipole_eV": 2.0}, "standard_errors": {}, "definitions": {"electron_barrier_eV": "The substrate's conduction edge less the Fermi level.", "hole_barrier_eV": "The Fermi level less the substrate's valence edge.", "work_of_separation_J_per_m2": "The energy to part the interface into two relaxed slabs, with the film still strained.", "shortest_distance_across_A": "The shortest distance between an atom of the substrate and one of the film.", "interface_dipole_eV": "How far joining raises the film's levels against the substrate's, from where a common vacuum level puts them."}, "search": ["the learned potential PET-MAD, with D3's dispersion, relaxed 32 placings of 2 pairs of endings, and has a work of separation of 1.37 J/m² for this one", "LuNbO₄ ends, before relaxing and in one cell of its face, in LuO, O₂ at 0.6 Å, Nb at 1.3 Å, O at 1.6 Å", "TaP ends, before relaxing and in one cell of its face, in P, Ta at 0.5 Å, Ta at 1.3 Å, P at 2.4 Å"], "other_endings": ["in the same DFT with TaP ending in P, P at 0.8 Å, Ta at 1.3 Å, Ta at 2.1 Å, which ranks 0.37 J/m² behind: electron barrier 2.35 eV, hole barrier 2.85 eV, dipole +1.92 eV and work of separation 1.04 J/m², with a bare work function of 5.58 eV for TaP and P–O nearest across (its joined cell's furthest atom, of O, moved 0.43 Å)"], "bonding": "shortest distance across 2.04 Å (Ta–O, the film's atom first); contacts within 1.17 times their covalent radii and 0.7 Å of both atoms' shortest: Ta–O 3.4 per nm² at 2.04–2.13 Å, P–Lu 3.4 per nm² at 2.81–2.86 Å, Ta–Lu 1.7 per nm² at 3.40 Å", "structure": {"cell_A": [[-2.336, 5.942, 0.0], [-7.701, -5.942, 0.0], [0.0, 0.0, 44.8]], "symbols": "O Lu O O Nb O O Nb O O Lu O O Lu O O Nb O O Nb O O Lu O O Lu O O Nb O O Nb O O Lu O O Lu O O Nb O O Nb O O Lu O O Lu O O Nb O O Nb O O Lu O O Lu O O Nb O O Nb O O Lu O O Lu O O Nb O O Nb O O Lu O O Lu O O Nb O O Nb O O Lu O P Ta Ta P P Ta Ta P P Ta Ta P P Ta Ta P P Ta Ta P P Ta Ta P P Ta Ta P P Ta Ta P P Ta Ta P P Ta Ta P P Ta Ta P P Ta Ta P", "substrate_atoms": 96, "positions_from_the_learned_potential_A": [[-1.16, -0.09, 6.55], [-2.56, -1.72, 7.08], [-4.04, 2.19, 7.16], [-1.45, 2.72, 7.48], [-5.25, 0.86, 7.81], [-3.9, -0.46, 8.17], [-3.84, 4.27, 8.84], [-2.64, 2.81, 8.97], [-1.35, 0.99, 9.41], [-3.83, 1.6, 9.86], [-2.9, -0.46, 10.25], [-1.49, 3.54, 10.24], [-4.14, 3.91, 11.45], [-5.39, 1.99, 11.43], [-4.43, -0.11, 11.87], [-1.93, 0.51, 12.16], [-2.9, 4.52, 12.67], [-1.69, 3.15, 12.97], [-4.28, 2.07, 13.38], [-3.07, 0.7, 13.69], [-1.71, -1.23, 14.19], [-4.22, -0.61, 14.49], [-5.58, 3.23, 14.9], [-1.86, 1.32, 14.95], [-4.46, 1.67, 16.05], [-0.74, -0.24, 16.09], [-2.1, 3.6, 16.51], [-2.27, -1.73, 16.8], [-3.25, 2.29, 17.31], [-2.03, 0.91, 17.61], [-4.63, -0.16, 18.03], [-3.42, -1.53, 18.33], [-4.39, 2.48, 18.83], [-1.87, 3.1, 19.16], [-0.92, 0.98, 19.55], [-2.25, -0.91, 19.67], [-2.12, 5.39, 20.8], [-3.34, 3.46, 20.79], [-2.45, 1.39, 21.16], [-4.96, 2.06, 21.39], [-3.55, 0.02, 21.81], [-2.21, -1.18, 22.32], [-2.2, 3.25, 23.1], [-8.46, -3.81, 23.49], [-4.53, 0.35, 23.37], [-1.8, 0.91, 24.77], [-3.54, 4.66, 24.26], [-5.06, 3.07, 24.27], [-6.18, -0.09, 6.55], [-7.58, -1.72, 7.08], [-6.72, -3.75, 7.16], [-6.47, 2.72, 7.48], [-7.93, -5.08, 7.81], [-8.92, -0.46, 8.17], [-6.52, -1.67, 8.84], [-5.32, -3.13, 8.97], [-6.37, 0.99, 9.41], [-6.51, -4.34, 9.86], [-7.92, -0.46, 10.25], [-4.17, -2.4, 10.24], [-6.82, -2.04, 11.45], [-8.07, -3.95, 11.43], [-9.45, -0.11, 11.87], [-6.94, 0.51, 12.16], [-5.58, -1.42, 12.67], [-4.37, -2.8, 12.97], [-6.97, -3.87, 13.38], [-8.09, 0.7, 13.69], [-6.73, -1.23, 14.19], [-9.24, -0.61, 14.49], [-8.26, -2.72, 14.9], [-6.88, 1.32, 14.95], [-7.14, -4.28, 16.05], [-5.75, -0.24, 16.09], [-4.78, -2.34, 16.51], [-7.29, -1.73, 16.8], [-5.93, -3.65, 17.31], [-7.05, 0.91, 17.61], [-9.65, -0.16, 18.03], [-8.44, -1.53, 18.33], [-7.07, -3.46, 18.83], [-4.58, -2.83, 19.11], [-5.95, 1.02, 19.51], [-7.26, -0.92, 19.61], [-4.87, -0.58, 20.66], [-6.13, -2.48, 20.74], [-7.53, 1.39, 21.08], [-7.6, -3.93, 21.78], [-8.59, 0.13, 22.02], [-7.46, -1.35, 22.31], [-4.95, -2.37, 22.68], [-6.0, 2.22, 22.97], [-7.47, -5.72, 23.52], [-7.14, 0.86, 23.62], [-6.11, -1.04, 23.97], [-7.28, -2.97, 24.72], [-4.86, 2.03, 38.25], [-3.69, 0.34, 37.03], [-3.92, 3.47, 36.39], [-4.03, -1.91, 35.95], [-4.39, 1.39, 35.0], [-3.03, -0.54, 34.01], [-3.39, 2.75, 33.17], [-5.8, 3.27, 32.7], [-3.82, 0.6, 31.88], [-2.45, -1.31, 30.84], [-2.8, 1.98, 30.03], [-5.21, 2.5, 29.55], [-3.19, -0.15, 28.75], [-4.24, 3.88, 27.7], [-4.89, -0.64, 27.08], [-4.66, 1.73, 26.44], [-7.43, 0.05, 38.25], [-6.26, -1.64, 37.03], [-6.49, 1.49, 36.39], [-6.6, -3.89, 35.95], [-6.96, -0.59, 35.0], [-5.59, -2.52, 34.01], [-5.96, 0.77, 33.17], [-8.36, 1.29, 32.7], [-6.38, -1.38, 31.88], [-5.03, -3.3, 30.84], [-5.38, -0.02, 30.01], [-7.8, 0.5, 29.53], [-5.82, -2.18, 28.73], [-6.77, 1.88, 27.72], [-7.34, -2.64, 26.8], [-7.26, -0.18, 26.4], [-2.29, 4.01, 38.25], [-1.12, 2.33, 37.03], [-9.06, -0.49, 36.39], [-1.46, 0.07, 35.95], [-1.83, 3.37, 35.0], [-8.16, -4.51, 34.01], [-8.53, -1.21, 33.17], [-3.23, 5.25, 32.7], [-1.25, 2.58, 31.88], [-7.6, -5.26, 30.82], [-7.96, -2.0, 30.01], [-2.66, 4.47, 29.53], [-8.38, -4.13, 28.61], [-9.37, -0.15, 27.69], [-2.29, 1.11, 26.71], [-2.11, 3.68, 26.42]], "relaxed_positions_A": [[-1.16, -0.09, 6.55], [-2.56, -1.72, 7.08], [-4.04, 2.19, 7.16], [-1.45, 2.72, 7.48], [-5.25, 0.86, 7.81], [-3.9, -0.46, 8.17], [-3.84, 4.27, 8.84], [-2.64, 2.81, 8.97], [-1.35, 0.99, 9.41], [-3.83, 1.6, 9.86], [-2.9, -0.46, 10.25], [-1.49, 3.54, 10.24], [-4.14, 3.91, 11.45], [-5.39, 1.99, 11.43], [-4.43, -0.11, 11.87], [-1.93, 0.51, 12.16], [-2.9, 4.52, 12.67], [-1.69, 3.15, 12.97], [-4.28, 2.07, 13.38], [-3.07, 0.7, 13.69], [-1.71, -1.23, 14.19], [-4.22, -0.61, 14.49], [-5.58, 3.23, 14.9], [-1.86, 1.32, 14.95], [-4.46, 1.67, 16.05], [-0.74, -0.24, 16.09], [-2.1, 3.6, 16.51], [-2.27, -1.73, 16.8], [-3.25, 2.29, 17.31], [-2.03, 0.91, 17.61], [-4.63, -0.16, 18.03], [-3.42, -1.53, 18.33], [-4.39, 2.48, 18.83], [-1.87, 3.09, 19.15], [-0.91, 0.98, 19.56], [-2.23, -0.92, 19.64], [-2.12, 5.36, 20.74], [-3.34, 3.45, 20.79], [-2.46, 1.38, 21.11], [-4.96, 2.05, 21.36], [-3.57, 0.02, 21.79], [-2.22, -1.18, 22.28], [-2.22, 3.28, 23.0], [-8.49, -3.79, 23.41], [-4.55, 0.34, 23.35], [-1.76, 0.92, 24.68], [-3.55, 4.69, 24.19], [-5.02, 3.04, 24.21], [-6.18, -0.09, 6.55], [-7.58, -1.72, 7.08], [-6.72, -3.75, 7.16], [-6.47, 2.72, 7.48], [-7.93, -5.08, 7.81], [-8.92, -0.46, 8.17], [-6.52, -1.67, 8.84], [-5.32, -3.13, 8.97], [-6.37, 0.99, 9.41], [-6.51, -4.34, 9.86], [-7.92, -0.46, 10.25], [-4.17, -2.4, 10.24], [-6.82, -2.04, 11.45], [-8.07, -3.95, 11.43], [-9.45, -0.11, 11.87], [-6.94, 0.51, 12.16], [-5.58, -1.42, 12.67], [-4.37, -2.8, 12.97], [-6.97, -3.87, 13.38], [-8.09, 0.7, 13.69], [-6.73, -1.23, 14.19], [-9.24, -0.61, 14.49], [-8.26, -2.72, 14.9], [-6.88, 1.32, 14.95], [-7.14, -4.28, 16.05], [-5.75, -0.24, 16.09], [-4.78, -2.34, 16.51], [-7.29, -1.73, 16.8], [-5.93, -3.65, 17.31], [-7.05, 0.91, 17.61], [-9.65, -0.16, 18.03], [-8.44, -1.53, 18.33], [-7.07, -3.46, 18.83], [-4.57, -2.84, 19.09], [-5.95, 1.02, 19.51], [-7.23, -0.91, 19.58], [-4.87, -0.59, 20.62], [-6.13, -2.49, 20.72], [-7.54, 1.4, 21.01], [-7.61, -3.94, 21.68], [-8.59, 0.13, 21.96], [-7.46, -1.36, 22.23], [-4.95, -2.36, 22.64], [-6.0, 2.22, 22.95], [-7.48, -5.71, 23.43], [-7.14, 0.84, 23.56], [-6.15, -1.06, 23.88], [-7.3, -2.93, 24.61], [-4.82, 2.04, 38.21], [-3.65, 0.36, 36.98], [-3.88, 3.49, 36.35], [-3.98, -1.9, 35.9], [-4.35, 1.4, 34.95], [-2.98, -0.53, 33.97], [-3.35, 2.76, 33.13], [-5.75, 3.28, 32.66], [-3.77, 0.61, 31.84], [-2.42, -1.29, 30.79], [-2.75, 1.98, 29.97], [-5.17, 2.5, 29.5], [-3.14, -0.13, 28.68], [-4.21, 3.89, 27.64], [-4.75, -0.71, 26.96], [-4.6, 1.7, 26.47], [-7.38, 0.06, 38.21], [-6.21, -1.63, 36.98], [-6.45, 1.5, 36.35], [-6.55, -3.88, 35.9], [-6.92, -0.58, 34.95], [-5.55, -2.51, 33.97], [-5.91, 0.78, 33.13], [-8.32, 1.3, 32.66], [-6.34, -1.37, 31.84], [-4.99, -3.28, 30.78], [-5.32, -0.02, 29.97], [-7.75, 0.51, 29.49], [-5.77, -2.15, 28.67], [-6.76, 1.91, 27.65], [-7.26, -2.67, 26.72], [-7.15, -0.22, 26.42], [-2.25, 4.02, 38.21], [-1.08, 2.34, 36.98], [-9.01, -0.48, 36.35], [-1.42, 0.08, 35.9], [-1.78, 3.38, 34.95], [-8.12, -4.49, 33.97], [-8.48, -1.2, 33.13], [-3.19, 5.26, 32.66], [-1.21, 2.59, 31.84], [-7.57, -5.24, 30.75], [-7.91, -1.99, 29.95], [-2.62, 4.48, 29.48], [-8.34, -4.11, 28.53], [-9.3, -0.13, 27.62], [-2.24, 1.16, 26.65], [-2.07, 3.71, 26.36]], "largest_force_eV_per_A": 0.068}, "notes_on_the_results": {"warnings": ["TaP has few states at its Fermi level, which its faces, strain or doping can therefore move, and it's calculated without spin–orbit coupling."]}, "run_times": ["structure search with the learned potential PET-MAD and D3 (144 atoms): 341 s on 16 vCPUs (AMD EPYC).", "r²SCAN+rVV10 potentials and edges of a bulk crystal in our DFT code (12 atoms): 8 s on 16 vCPUs (AMD EPYC).", "HSE06 band edges of a bulk crystal in our DFT code (12 atoms): 42 s on 16 vCPUs (AMD EPYC).", "r²SCAN+rVV10 relaxation of a slab in our DFT code, 5 runs (96 to 144 atoms): 550 to 4,191 s each on 16 vCPUs (AMD EPYC, Intel Xeon).", "r²SCAN+rVV10 single point of a slab in our DFT code, 2 runs (144 atoms): 1,581 to 1,933 s each on 60 vCPUs (AMD EPYC).", "r²SCAN+rVV10 single point of a slab in our DFT code (96 atoms): 1,021 s on 16 vCPUs (AMD EPYC).", "r²SCAN+rVV10 relaxation of a slab in our DFT code, 2 runs (48 atoms): 70 s each on 16 vCPUs (AMD EPYC).", "r²SCAN+rVV10 single point of a slab in our DFT code, 2 runs (48 atoms): 83 to 94 s each on 16 vCPUs (AMD EPYC)."]}